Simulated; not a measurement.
{"formula": "Co8IrS8", "space_group": "Fm-3m", "property": "orbital make-up of the electronic states", "method": {"name": "r²SCAN, with Löwdin's projections of the states", "program": "our DFT code", "known_error": "In our tests on 61 crystals, our DFT code and VASP agreed within 0.05 eV on a centre and 1 point on a share nine times in ten, but another choice of orbitals often changes a share by 10 to 60% of itself, and typically moves a centre by 0.1 eV, or by 0.3 for an early metal's d and 0.7 for a metal's p."}, "notes": ["Our DFT code projects the states on free atoms' orbitals, made orthogonal by Löwdin's method, and our own script averages over energy, so counts and shares are approximate.", "A shell's centre is the mean energy of the middle 80% of its filled states, over all its element's atoms, and its marks are the means around their 10% and 90% points. Its count includes its share of the bonds, so a formally empty shell has one too.", "Energies are from the Fermi level, and states are counted down to −12 eV, or −17 for S 3p. A shell may have gaps between its marks, so its centre is a mean and needn't be a level. Weight in a distant band can pull a mark far out, and the centre too.", "Densities of states are of both spins, and are converged to about 5%, except beside narrow peaks and in dips. Those at the Fermi level are averaged over about 0.1 eV, so beside a steep edge they take in its tail.", "The rest of the states lies in shells that aren't named, such as most elements' outer s, or in no orbital, as between the atoms. Most metals' empty p shells aren't projected on, so their neighbours' counts and shares take in part of that weight.", "These states are calculated without spin–orbit coupling, which would split Ir 5d."], "caution": "The crystal's structure or ground state is in some doubt; see the notes after the results.", "values": {"filled_shells": {"Co 3d": {"electrons_per_atom": 7.9, "centre_eV": -2.13, "lower_mark_eV": -5.3, "upper_mark_eV": -0.7}, "Ir 5d": {"electrons_per_atom": 7.7, "centre_eV": -3.71, "lower_mark_eV": -7.3, "upper_mark_eV": -1.7}, "S 3p": {"electrons_per_atom": 4.4, "centre_eV": -5.76, "lower_mark_eV": -7.5, "upper_mark_eV": -3.0}}, "states_at_the_fermi_level_per_eV_per_atom": 0.28, "mean_states_per_eV_per_atom_in_ranges_from_the_fermi_level": {"−1.5 to 0 eV": 1.2, "−0.3 to 0 eV": 0.38, "0 to 0.3 eV": 0.41, "0 to 1.5 eV": 0.72}, "shares_at_the_fermi_level_percent": {"Co 3d": 77, "S 3p": 16, "Ir 5d": 1, "the rest": 6}, "states_at_the_fermi_level_per_eV_per_atom_of_its_element": {"Co 3d": 0.46, "Ir 5d": 0.038, "S 3p": 0.096}}, "structure": {"cell": {"a": 9.816}, "sites": [["Co", "32f", 0.3741, 0.3741, 0.3741], ["Ir", "4a", 0, 0, 0], ["S", "8c", 0.25, 0.25, 0.25], ["S", "24e", 0.2429, 0, 0]], "relaxed_in": "r²SCAN", "starting_structure": "a guess, made by putting other elements into another crystal's structure, and relaxing or resizing it with learned potentials"}, "ground_state": {"method": "r²SCAN", "program": "our DFT code", "energy_above_hull_meV_per_atom": 29, "magnetic_order": "antiferromagnetic", "kind_of_order_is_decided_in_this_method": false}, "notes_on_the_results": {"notes": ["Within 1.5 eV of the Fermi level the density of states, per eV and atom and averaged over about 0.1 eV, is highest (2.41) at −1.05 eV. It stays above half of that from −1.73 to −0.83 eV, which reaches beyond those 1.5 eV. Within 1.5 eV of the Fermi level it is lowest (0.21) at +0.45 eV.", "The remaining notes are on the crystal's structure and ground state.", "The magnetic order is undecided, since the lowest states are too close to rank with confidence. DFT often gives a metal weak moments that the real one lacks, so this one's may not be real."]}, "run_times": {"this_property": ["Our DFT code, r²SCAN single point with density of states (17 atoms, 7×7×7 k-mesh, 14×14×14 k-mesh for the density of states, spin-polarised): 2.8 min on 16 vCPUs (AMD EPYC)."]}}